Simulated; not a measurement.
{"material": "amorphous Si₄₃Y₃₄Al₂₃ oxide", "family": "silicate, aluminate and oxynitride glasses", "design": {"Al": 23, "Mg": 0, "Sr": 0, "La": 0, "Y": 34, "Sc": 0, "Ta": 0, "Ti": 0, "nitrogen": 0}, "nominal_atomic_percent": {"Si": 15.84, "Y": 12.52, "Al": 8.47, "O": 63.17}, "method": "One small cell of this glass, which a learned potential quenched from the melt. r²SCAN in the DFT code relaxed the atoms without spin, in a cell whose volume the potential had set, and HSE06 was run on the result. A gap lies between a cell's highest filled and lowest empty levels at Γ, so tail and defect states count. The formation energy is from the elements' crystals and O₂ and N₂ molecules, with no correction. The quench is many orders of magnitude faster than any real melt's, and the glass has no hydrogen or pores, so a deposited film may be denser or lighter. This composition may crystallise or unmix when it is really melted.", "check_against_measurements": "None of these values has been checked against measurements.", "atoms_in_the_cell": {"Al": 8, "O": 51, "Si": 12, "Y": 10}, "shows_crystalline_order": false, "formation_energy_ev_per_atom": -3.297, "r2scan_gap_ev": 4.703, "hse06_gap_ev": 5.789, "relaxation": {"converged": true, "steps": 6, "energy_change_ev": -0.082, "largest_force_left_ev_per_angstrom": 0.04}, "structure_from_the_learned_potential": {"cubic_cell_side_angstrom": 10.269, "positions_angstrom": {"Al": [[1.639, 9.952, 6.588], [2.677, 1.521, 8.963], [5.408, 9.533, 2.388], [9.465, 4.372, 7.775], [8.746, 6.258, 2.739], [0.157, 0.167, 0.945], [3.88, 5.626, 4.663], [5.231, 4.514, 2.007]], "O": [[9.874, 2.944, 3.867], [6.111, 5.526, 0.839], [2.837, 2.836, 7.835], [5.064, 4.389, 7.37], [7.487, 8.393, 6.759], [6.583, 7.378, 9.281], [6.24, 8.223, 1.385], [9.361, 0.164, 9.707], [4.527, 6.935, 5.672], [4.253, 0.577, 3.047], [6.867, 10.115, 3.325], [7.008, 3.308, 5.055], [3.616, 4.695, 1.492], [1.22, 3.999, 2.365], [5.879, 0.368, 0.892], [3.84, 1.705, 10.25], [1.537, 9.357, 1.176], [5.359, 9.542, 5.801], [5.301, 4.935, 3.807], [0.14, 7.43, 9.261], [9.976, 6.135, 3.976], [9.215, 2.924, 1.245], [7.716, 4.705, 8.07], [8.924, 9.703, 1.685], [9.303, 9.689, 4.388], [6.491, 0.14, 8.221], [8.915, 2.555, 8.557], [8.08, 7.771, 3.31], [4.157, 7.31, 0.141], [4.493, 8.384, 3.496], [0.758, 1.31, 2.204], [10.096, 4.823, 9.409], [10.159, 6.007, 6.954], [3.084, 4.336, 5.603], [5.611, 2.797, 1.939], [1.042, 1.632, 9.688], [0.139, 0.697, 7.343], [10.058, 3.48, 6.408], [2.538, 5.875, 3.529], [2.317, 6.988, 8.053], [7.326, 5.934, 5.417], [7.37, 0.877, 5.999], [2.575, 10.15, 8.176], [9.076, 6.208, 1.015], [0.52, 8.455, 6.737], [1.468, 6.188, 0.93], [1.393, 0.762, 5.145], [2.815, 9.015, 5.411], [4.754, 2.208, 6.147], [7.64, 4.914, 2.947], [6.317, 2.645, 9.752]], "Si": [[6.922, 4.759, 4.391], [0.093, 6.136, 0.032], [6.708, 9.819, 6.727], [9.995, 1.344, 8.757], [4.304, 8.476, 5.112], [5.709, 7.057, 0.372], [8.313, 9.376, 3.142], [5.331, 1.877, 0.561], [0.784, 7.167, 7.705], [0.081, 2.789, 2.341], [2.245, 5.233, 2.037], [3.862, 3.435, 6.771]], "Y": [[9.588, 1.476, 5.442], [6.28, 6.269, 7.348], [2.247, 10.164, 3.348], [5.764, 1.576, 4.313], [7.372, 9.448, 10.02], [7.927, 4.13, 0.101], [2.532, 8.404, 9.735], [9.075, 7.594, 5.432], [0.811, 4.56, 4.876], [6.668, 2.631, 7.529]]}}, "structure_relaxed_by_dft": {"cubic_cell_side_angstrom": 10.269, "positions_angstrom": {"Al": [[1.652, 9.97, 6.593], [2.664, 1.554, 8.956], [5.415, 9.544, 2.389], [9.476, 4.371, 7.778], [8.77, 6.262, 2.752], [0.156, 0.158, 0.949], [3.887, 5.626, 4.643], [5.206, 4.511, 1.986]], "O": [[9.869, 2.948, 3.876], [6.101, 5.54, 0.853], [2.8, 2.874, 7.819], [5.069, 4.391, 7.363], [7.446, 8.378, 6.768], [6.552, 7.385, 9.29], [6.269, 8.242, 1.394], [9.357, 0.177, 9.718], [4.528, 6.931, 5.66], [4.254, 0.583, 3.041], [6.867, 10.112, 3.334], [7.015, 3.29, 5.034], [3.595, 4.658, 1.452], [1.214, 3.994, 2.372], [5.87, 0.371, 0.887], [3.86, 1.715, 10.214], [1.539, 9.355, 1.166], [5.33, 9.537, 5.811], [5.308, 4.925, 3.785], [0.202, 7.421, 9.263], [9.994, 6.16, 3.993], [9.209, 2.916, 1.269], [7.719, 4.717, 8.071], [8.925, 9.674, 1.699], [9.286, 9.667, 4.393], [6.453, 0.134, 8.223], [8.929, 2.571, 8.563], [8.064, 7.749, 3.342], [4.157, 7.369, 0.219], [4.486, 8.393, 3.485], [0.746, 1.296, 2.22], [10.084, 4.821, 9.424], [10.181, 6.005, 6.962], [3.092, 4.346, 5.595], [5.606, 2.805, 1.917], [1.041, 1.641, 9.697], [0.14, 0.712, 7.353], [10.024, 3.483, 6.394], [2.558, 5.872, 3.504], [2.356, 7.009, 8.006], [7.327, 5.913, 5.421], [7.354, 0.858, 6.004], [2.585, 10.176, 8.172], [9.094, 6.213, 1.027], [0.525, 8.464, 6.742], [1.473, 6.18, 0.931], [1.394, 0.768, 5.143], [2.802, 9.007, 5.386], [4.733, 2.205, 6.166], [7.687, 4.9, 2.951], [6.336, 2.64, 9.742]], "Si": [[6.937, 4.748, 4.375], [0.104, 6.138, 0.036], [6.678, 9.807, 6.736], [9.999, 1.351, 8.769], [4.294, 8.469, 5.096], [5.708, 7.077, 0.396], [8.299, 9.349, 3.148], [5.337, 1.883, 0.54], [0.82, 7.166, 7.683], [0.085, 2.776, 2.351], [2.244, 5.217, 2.026], [3.855, 3.448, 6.774]], "Y": [[9.591, 1.457, 5.444], [6.265, 6.268, 7.346], [2.256, 10.131, 3.341], [5.748, 1.56, 4.336], [7.369, 9.463, 10.019], [7.941, 4.117, 0.113], [2.538, 8.418, 9.712], [9.071, 7.598, 5.445], [0.808, 4.54, 4.878], [6.669, 2.635, 7.521]]}}, "run_times": ["a learned potential's quench at 7 K/ps in LAMMPS, 4 melts to a run, 4 runs (399 to 402 atoms): 2,624 to 2,723 s each on 4 vCPUs (Intel Xeon).", "a learned potential's quench of 6 small cells in LAMMPS (79 atoms): 303 s on 4 vCPUs (AMD EPYC).", "r²SCAN relaxation, 6 runs (79 to 81 atoms): 20 to 76 s each on 16 vCPUs (AMD EPYC, Intel Xeon).", "r²SCAN single point, 6 runs (79 to 81 atoms): 6 to 21 s each on 16 vCPUs (AMD EPYC, Intel Xeon).", "HSE06 single point, 6 runs (79 to 81 atoms): 15 to 29 s each on 16 vCPUs (AMD EPYC, Intel Xeon)."]}